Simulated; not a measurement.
{"series": "Pairs of Se on a site of As with a defect on a site of As in zinc-blende GaAs, at the charge 0", "what_changes": "the partner", "about": "These values are gathered from the members' own records, and the series may have further members that aren't given here. A pair of members is compared in the methods that have both. The methods disagree on it if two put it in opposite orders, each by more than any stated margin, and it's otherwise too close to tell if one is within that margin. Signs are counted likewise. A percentage is null where the mean size is within the margin. Agreement between methods doesn't show that they're right.", "quantities": [{"quantity": "the relaxation volume, in Å³", "methods_and_checks": ["Plane-wave PAW DFT, from supercells' stresses, with each method on its own lattice. Against measurements, and as a share of their mean size, HSE06 missed the volumes of 12 dopants in Si, Ge, GaAs and diamond by 20% on average, the pressure shifts of 16 levels in Si, Ge, GaAs and InP by 19%, and the traceless dipoles of 6 defects in Si and diamond by 26%, with every clear sign right. Most of those levels' shifts are largely the band's own. No other host was checked, and so no oxide or nitride."], "members": [{"member": "C on a site of As", "HSE06": -25.0, "DD-r²SCAN": -24.0, "r²SCAN": -24.1}, {"member": "Ga on a site of As", "HSE06": 8.4, "DD-r²SCAN": 7.5, "r²SCAN": 7.4, "HSEsol": 7.2}, {"member": "Si on a site of As", "HSE06": 2.3, "DD-r²SCAN": 2.3, "r²SCAN": 2.2}], "agreement": {"margin": 0.7, "all methods": {"on_each_member's_sign": {"agree": 3, "disagree": 0}, "on_each_pair's_order": {"agree": 3, "disagree": 0}}, "DD-r²SCAN against HSE06": {"on_each_member's_sign": {"agree": 3, "disagree": 0}, "on_each_pair's_order": {"agree": 3, "disagree": 0}, "mean_difference": 0.0333, "mean_absolute_difference_as_percent_of_the_mean_size": 5.3, "mean_absolute_difference_in_changes_between_members_as_percent_of_their_mean_size": 5.7}, "r²SCAN against HSE06": {"on_each_member's_sign": {"agree": 3, "disagree": 0}, "on_each_pair's_order": {"agree": 3, "disagree": 0}, "mean_difference": -0.0667, "mean_absolute_difference_as_percent_of_the_mean_size": 5.6, "mean_absolute_difference_in_changes_between_members_as_percent_of_their_mean_size": 5.7}}}]}